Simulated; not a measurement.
{"formula": "Ag(NO3)2", "space_group": "P2_1/c", "property": "phonon spectrum", "method": {"name": "harmonic phonons by finite displacements in r²SCAN+rVV10", "program": "The DFT code for the forces and phonopy 4.13 for the interpolation, with our own scripts for the force constants and sums", "known_error": "In our tests of r²SCAN on magnetic insulators, mostly with a U, the highest optical frequency at Γ, without any longitudinal shift, was typically 1% from the measured one and at worst 35% (17 crystals), and the entropy, which lacks the spins' part, up to 22% too low (4)."}, "notes": ["The force constants are from frozen waves at 8 distinct wavevectors, on a superlattice that is at least 8 Å across.", "The sums over the modes are given whether or not the crystal survives to each temperature, and leave out anharmonicity, thermal expansion and the spins' part.", "An instability between the calculated wavevectors could be missed, as could a weak one to a uniform strain.", "The Debye temperature is that of a Debye spectrum with the same mean frequency, and can lie far from the usual one, which rests on the sound waves.", "Wavevectors q are in the reciprocal axes of the conventional cell.", "The remaining notes are on the crystal's structure and ground state.", "Without a U, the gap in r²SCAN+rVV10 of a compound with moments on an open d shell can be several times too narrow.", "r²SCAN+rVV10 can choose the wrong magnetic order, or give one to a crystal that really has none."], "caution": "Some of these results are doubtful; see the notes after them.", "values": {"has_imaginary_modes": false, "highest_frequency_cm-1": 1526, "optical_frequencies_at_gamma_cm-1": [53, 92, 93, 101, 101, 103, 114, 127, 137, 140, 146, 155, 167, 170, 178, 189, 190, 192, 205, 206, 226, 243, 244, 259, 266, 310, 320, 724, 729, 734, 734, 734, 739, 740, 745, 781, 782, 784, 785, 1056, 1057, 1058, 1059, 1209, 1235, 1245, 1344, 1487, 1493, 1497, 1503], "frequencies_at_zone_boundary_cm-1": {"q = (0, 1/2, 1/2)": [31, 31, 48, 48, 89, 89, 94, 94, 112, 112, 127, 127, 148, 148, 161, 161, 175, 175, 197, 197, 200, 200, 213, 213, 251, 251, 257, 257, 317, 317, 727, 727, 735, 735, 738, 738, 742, 742, 783, 783, 784, 784, 1057, 1057, 1058, 1058, 1226, 1226, 1323, 1323, 1496, 1496, 1507, 1507], "q = (0, 0, 1/2)": [37, 37, 58, 58, 75, 75, 92, 92, 112, 112, 134, 134, 146, 146, 152, 152, 181, 181, 190, 190, 196, 196, 214, 214, 243, 243, 293, 293, 303, 303, 728, 728, 734, 734, 739, 739, 740, 740, 782, 782, 784, 784, 1057, 1057, 1059, 1059, 1240, 1240, 1345, 1345, 1495, 1495, 1495, 1495], "q = (0, 1/2, 0)": [39, 39, 68, 68, 74, 74, 97, 97, 112, 112, 125, 125, 141, 141, 170, 170, 176, 176, 188, 188, 190, 190, 213, 213, 248, 248, 287, 287, 307, 307, 728, 728, 734, 734, 739, 739, 741, 741, 783, 783, 784, 784, 1057, 1057, 1058, 1058, 1221, 1221, 1318, 1318, 1498, 1498, 1505, 1505], "q = (1/2, 0, 0)": [49, 53, 58, 65, 69, 82, 92, 97, 101, 106, 128, 131, 135, 144, 149, 154, 156, 171, 173, 179, 203, 214, 217, 228, 244, 253, 260, 275, 307, 328, 724, 726, 731, 735, 736, 740, 743, 744, 783, 783, 784, 785, 1057, 1057, 1060, 1063, 1226, 1236, 1240, 1309, 1507, 1510, 1514, 1526], "q = (1/2, 1/2, 1/2)": [51, 51, 64, 64, 85, 85, 88, 88, 107, 107, 129, 129, 138, 138, 139, 139, 179, 179, 181, 181, 211, 211, 218, 218, 255, 255, 259, 259, 316, 316, 726, 726, 733, 733, 738, 738, 743, 743, 784, 784, 784, 784, 1057, 1057, 1062, 1062, 1234, 1234, 1284, 1284, 1510, 1510, 1516, 1516], "q = (1/2, 0, 1/2)": [54, 54, 60, 60, 68, 68, 94, 94, 103, 103, 129, 129, 139, 139, 152, 152, 165, 165, 187, 187, 205, 205, 215, 215, 254, 254, 292, 292, 296, 296, 730, 730, 732, 732, 738, 738, 740, 740, 783, 783, 785, 785, 1058, 1058, 1061, 1061, 1236, 1236, 1277, 1277, 1509, 1509, 1517, 1517], "q = (1/2, 1/2, 0)": [54, 54, 61, 61, 70, 70, 91, 91, 110, 110, 127, 127, 140, 140, 145, 145, 168, 168, 187, 187, 202, 202, 217, 217, 256, 256, 282, 282, 304, 304, 728, 728, 735, 735, 737, 737, 740, 740, 783, 783, 784, 784, 1058, 1058, 1062, 1062, 1229, 1229, 1289, 1289, 1507, 1507, 1519, 1519]}, "dispersion_cm-1": {"(ζ, 0, 0)": {"ζ = 0": [0, 0, 0, 53, 91, 93, 101, 101, 103, 114, 127, 137, 140, 146, 155, 167, 170, 178, 189, 190, 192, 205, 206, 226, 243, 244, 259, 266, 310, 320, 724, 729, 734, 735, 735, 739, 740, 745, 781, 782, 784, 785, 1056, 1057, 1058, 1059, 1209, 1235, 1245, 1344, 1487, 1493, 1497, 1503], "ζ = 1/4*": [27, 37, 51, 53, 79, 91, 92, 108, 115, 124, 127, 133, 139, 147, 149, 155, 169, 173, 177, 184, 194, 210, 214, 221, 247, 252, 259, 263, 308, 325, 720, 727, 732, 734, 736, 740, 742, 745, 782, 783, 784, 785, 1056, 1057, 1059, 1062, 1219, 1227, 1235, 1341, 1501, 1502, 1507, 1509], "ζ = 1/2": [49, 53, 58, 65, 69, 82, 92, 97, 101, 106, 128, 131, 135, 144, 149, 154, 156, 171, 173, 179, 203, 214, 217, 228, 244, 253, 260, 275, 307, 328, 724, 726, 731, 735, 736, 740, 743, 744, 783, 783, 784, 785, 1057, 1057, 1060, 1063, 1226, 1236, 1240, 1309, 1507, 1510, 1514, 1526]}, "(0, ζ, 0)": {"ζ = 0": [0, 0, 0, 53, 91, 93, 101, 101, 103, 114, 127, 137, 140, 146, 155, 167, 170, 178, 189, 190, 192, 205, 206, 226, 243, 244, 259, 266, 310, 320, 724, 729, 734, 735, 735, 739, 740, 745, 781, 782, 784, 785, 1056, 1057, 1058, 1059, 1209, 1235, 1245, 1344, 1487, 1493, 1497, 1503], "ζ = 1/4*": [8, 23, 40, 52, 84, 93, 98, 102, 108, 111, 124, 133, 141, 142, 161, 170, 173, 178, 182, 188, 190, 208, 210, 213, 247, 248, 261, 288, 306, 316, 725, 729, 732, 734, 738, 739, 740, 743, 782, 783, 784, 784, 1056, 1058, 1058, 1058, 1212, 1231, 1272, 1341, 1493, 1497, 1499, 1504], "ζ = 1/2": [39, 39, 68, 68, 74, 74, 97, 97, 112, 112, 125, 125, 141, 141, 170, 170, 176, 176, 188, 188, 190, 190, 213, 213, 248, 248, 287, 287, 307, 307, 728, 728, 734, 734, 739, 739, 741, 741, 783, 783, 784, 784, 1057, 1057, 1058, 1058, 1221, 1221, 1318, 1318, 1498, 1498, 1505, 1505]}, "(0, 0, ζ)": {"ζ = 0": [0, 0, 0, 53, 91, 93, 101, 101, 103, 114, 127, 137, 140, 146, 155, 167, 170, 178, 189, 190, 192, 205, 206, 226, 243, 244, 259, 266, 310, 320, 724, 729, 734, 735, 735, 739, 740, 745, 781, 782, 784, 785, 1056, 1057, 1058, 1059, 1209, 1235, 1245, 1344, 1487, 1493, 1497, 1503], "ζ = 1/4*": [15, 30, 41, 50, 79, 89, 96, 98, 103, 123, 127, 133, 139, 149, 154, 160, 171, 185, 189, 191, 192, 201, 210, 221, 242, 244, 273, 279, 307, 315, 726, 727, 733, 734, 736, 739, 741, 743, 781, 782, 784, 785, 1054, 1055, 1060, 1060, 1233, 1242, 1269, 1360, 1489, 1494, 1496, 1501], "ζ = 1/2": [37, 37, 58, 58, 75, 75, 92, 92, 112, 112, 134, 134, 146, 146, 152, 152, 181, 181, 190, 190, 196, 196, 214, 214, 243, 243, 293, 293, 303, 303, 728, 728, 734, 734, 739, 739, 740, 740, 782, 782, 784, 784, 1057, 1057, 1059, 1059, 1240, 1240, 1345, 1345, 1495, 1495, 1495, 1495]}}, "density_of_states": {"bin_width_cm-1": 100, "percent_of_modes": [14, 24, 13, 3, 0, 0, 0, 22, 0, 0, 7, 0, 5, 2, 2, 6]}, "mean_frequency_cm-1": 540, "mean_frequency_by_element_cm-1": {"Ag": 127, "N": 913, "O": 484}, "debye_temperature_of_the_mean_frequency_K": 1036, "widest_gap_cm-1": 392, "branch_groups": [{"branches": 24, "range_cm-1": [0, 228], "kinetic_energy_percent": {"O": 71, "Ag": 20}}, {"branches": 6, "range_cm-1": [240, 328], "kinetic_energy_percent": {"O": 71, "Ag": 20}}, {"branches": 8, "range_cm-1": [720, 745], "kinetic_energy_percent": {"O": 93}}, {"branches": 4, "range_cm-1": [781, 785], "kinetic_energy_percent": {"N": 76, "O": 24}}, {"branches": 4, "range_cm-1": [1054, 1063], "kinetic_energy_percent": {"O": 96}}, {"branches": 4, "range_cm-1": [1209, 1364], "kinetic_energy_percent": {"N": 72, "O": 28}}, {"branches": 4, "range_cm-1": [1487, 1526], "kinetic_energy_percent": {"N": 66, "O": 34}}], "zero_point_energy_meV_per_atom": 100.4, "vibrational_free_energy_meV_per_atom": {"50 K": 100, "100 K": 97, "200 K": 86, "298 K": 67, "600 K": -19, "1000 K": -182}, "vibrational_entropy_J_per_K_mol_atoms": {"50 K": 2.7, "100 K": 7.4, "200 K": 15.0, "298 K": 20.7, "600 K": 33.4, "1000 K": 44.6}, "isochoric_heat_capacity_J_per_K_mol_atoms": {"50 K": 4.5, "100 K": 9.0, "200 K": 13.0, "298 K": 15.6, "600 K": 20.6, "1000 K": 23.0}, "isochoric_specific_heat_at_298_K_J_per_g_K": 0.606, "mean_on_site_force_constant_N_per_m": {"Ag": 168, "N": 892, "O": 382}, "rms_displacement_along_one_axis_at_298_K_Å": null, "rms_displacement_along_one_axis_at_0_K_Å": null, "rms_displacement_by_axis_at_298_K_Å": null}, "structure": {"cell": {"a": 4.392, "b": 6.336, "c": 8.26, "beta": 108.83}, "sites": [["Ag", "2a", 0, 0, 0], ["N", "4e", 0.3088, 0.1845, 0.3295], ["O", "4e", 0.0336, 0.2069, 0.2173], ["O", "4e", 0.3751, 0.198, 0.9608], ["O", "4e", 0.5053, 0.058, 0.3141]], "relaxed_in": "r²SCAN+rVV10", "starting_structure": "a guess, made by putting other elements into another crystal's structure, and relaxing or resizing it with learned potentials"}, "ground_state": {"method": "r²SCAN+rVV10", "program": "dft", "energy_above_hull_meV_per_atom": 0, "magnetic_order": "ferromagnetic", "kind_of_order_is_decided_in_this_method": false}, "notes_on_the_results": {"notes": ["No Born charges could be had, so the LO–TO splitting is left out near Γ, and the top of each band of modes may be too low. So may the highest frequency, and any gap between the bands may be too wide or not be real.", "No mode is imaginary at the wavevectors that were calculated. Between them the interpolation dips to 37i cm⁻¹ in a few modes, which is probably its own error. Calculated directly at q = (1/4, 1/4, −1/2), where it gave 36i, the lowest mode is 38 cm⁻¹. The interpolation dips at q = (1/6, 1/6, 0) too, where there is no direct result.", "The zone's boundary is listed only where a wave doubles the cell. The softest mode there has 64% of its kinetic energy on Ag and 30% on O. Ag moves furthest.", "The displacements are unsettled and may be far off, and the sums at 50 to 200 K are less sure than the rest, since they rest on the longest waves, which the interpolation makes too soft.", "The forces are those of its calculated ferromagnetic order at 0 K.", "The dispersion's lines are in the reciprocal axes of the conventional cell, and run from Γ up to the wave that doubles the primitive cell. A point with * is interpolated, which is least sure for the lowest branches, and can make a real mode imaginary. On a superlattice under 10 Å across, a low mode with * can be off by half or more, as one was in our test of HfVGe. Here the interpolation may well make the lowest modes too soft. Without the LO–TO splitting, its longitudinal modes may be too low at ζ = 0, and any interpolated point is less sure.", "The remaining notes are on the crystal's structure and ground state.", "The magnetic order is undecided, since the lowest states are too close to rank with confidence.", "The gap depends on the order: in r²SCAN+rVV10 and on the same k-points, another state, with opposed spins and no net moment, has a gap that is 0.26 eV wider."]}, "run_times": {"this_property": ["r²SCAN+rVV10 single point, 160 runs (spin-polarised): from 26 s (18 atoms, 256 k-points) to 4.0 min (72 atoms, 72 k-points) on 16 vCPUs, summing to 4.2 h.", "PBEsol+U single point, 4 runs (18 atoms, spin-polarised): from 9 s (24 k-points, light settings) to 14 s (54 k-points) on 4 vCPUs (AMD EPYC), summing to 42 s.", "PBEsol+U search for the lowest filling of the orbitals, 2 runs (18 atoms, spin-polarised, light settings): 6 s (16 k-points) and 6 s (12 k-points) on 4 vCPUs (AMD EPYC).", "PBEsol+U relaxation, 3 runs (18 atoms, spin-polarised): from 17 s (162 k-points, 2 steps) to 30 s (90 k-points, 13 steps) on 16 vCPUs (AMD EPYC), summing to 76 s.", "PBEsol+U single point with band energies, 3 runs (18 atoms, 360 k-points, spin-polarised): from 19 s (bands at 21 k-points) to 33 s (bands at 278 k-points) on 16 vCPUs, summing to 72 s.", "phonopy, phonon spectrum and thermal properties from given force constants (18 atoms): 2 s on 4 vCPUs (AMD EPYC).", "phonopy, phonon density of states from given force constants (18 atoms): 2 s on 4 vCPUs (AMD EPYC).", "phonopy, phonon dispersion from given force constants (18 atoms): 2 s on 4 vCPUs (AMD EPYC).", "Together these used 68 vCPU-hours."]}}